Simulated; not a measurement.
{"formula": "Sr2GeSe2S2", "space_group": "P2_1/m", "property": "orbital make-up of the electronic states", "method": {"name": "r²SCAN+rVV10, with Löwdin's projections of the states", "program": "our DFT code", "known_error": "In our tests on 61 crystals, our DFT code and VASP agreed within 0.05 eV on a centre and 1 point on a share nine times in ten, but another choice of orbitals often changes a share by 10 to 60% of itself, and typically moves a centre by 0.1 eV, or by 0.3 for an early metal's d and 0.7 for a metal's p."}, "notes": ["Our DFT code projects the states on free atoms' orbitals, made orthogonal by Löwdin's method, and our own script averages over energy, so counts and shares are approximate.", "A shell's centre is the mean energy of the middle 80% of its filled states, over all its element's atoms, and its marks are the means around their 10% and 90% points. Its count includes its share of the bonds, so a formally empty shell has one too.", "Energies are from the valence-band top, and states are counted down to −17 eV. A shell may have gaps between its marks, so its centre is a mean and needn't be a level. Weight in a distant band can pull a mark far out, and the centre too.", "The shares of the highest filled and the lowest empty state are means over any states that are degenerate with them. Those within 0.3 eV can differ, since a flatter band nearby can outweigh that state.", "The rest of the states lies in shells that aren't named, such as most elements' outer s, or in no orbital, as between the atoms. Most metals' empty p shells aren't projected on, so their neighbours' counts and shares take in part of that weight.", "The empty d shell of Sr is projected on for the shares, and not for the counts.", "The d shell of Sr is wide enough to take in part of the neighbours' states, so its weight in the filled states can be too high.", "These states are calculated without spin–orbit coupling, which would split Se 4p.", "The remaining notes are on the crystal's structure and ground state.", "The gap in r²SCAN+rVV10 is typically 20 to 30% too narrow, by our tests."], "values": {"filled_shells": {"Ge 4s": {"electrons_per_atom": 1.2, "centre_eV": -9.99, "lower_mark_eV": -13.9, "upper_mark_eV": -7.2}, "Ge 4p": {"electrons_per_atom": 2.3, "centre_eV": null, "lower_mark_eV": null, "upper_mark_eV": -3.1}, "Se 4p": {"electrons_per_atom": 4.9, "centre_eV": -1.78, "lower_mark_eV": -4.4, "upper_mark_eV": -0.7}, "S 3p": {"electrons_per_atom": 5.0, "centre_eV": -2.41, "lower_mark_eV": -4.7, "upper_mark_eV": -1.0}}, "shares_within_0.3_eV_of_the_valence_band_top_percent": {"Se 4p": 79, "S 3p": 18, "Sr 4d": 1, "the rest": 2}, "shares_within_0.3_eV_of_the_conduction_band_bottom_percent": {"Ge 4s": 28, "Se 4p": 27, "S 3p": 13, "Sr 4d": 10, "Ge 4p": 5, "the rest": 17}, "shares_of_the_highest_filled_state_percent": {"Se 4p": 82, "S 3p": 16, "the rest": 1}, "shares_of_the_lowest_empty_state_percent": {"Ge 4s": 29, "Se 4p": 27, "S 3p": 15, "Sr 4d": 8, "Ge 4p": 4, "the rest": 18}}, "structure": {"cell": {"a": 6.89, "b": 6.706, "c": 8.326, "beta": 107.73}, "sites": [["Sr", "2e", 0.2238, 0.25, 0.0563], ["Sr", "2e", 0.238, 0.25, 0.558], ["Ge", "2e", 0.7744, 0.25, 0.196], ["Se", "2e", 0.5908, 0.25, 0.3908], ["Se", "2e", 0.5983, 0.25, 0.9079], ["S", "4f", 0.0096, 0.0029, 0.7471]], "relaxed_in": "r²SCAN+rVV10", "starting_structure": "a guess, made by putting other elements into another crystal's structure, and relaxing or resizing it with learned potentials"}, "ground_state": {"method": "r²SCAN+rVV10", "program": "our DFT code", "energy_above_hull_meV_per_atom": 0, "magnetic_order": "none"}, "notes_on_the_results": {"notes": ["Part of Ge 4p lies far down, among the s bands, which pull its lower mark down to −12.3 eV, and can pull its centre too, which comes out at −6.22 eV, so neither is given as a value."]}, "run_times": {"this_property": ["Our DFT code, r²SCAN+rVV10 single point with density of states, 2 runs (14 atoms, 4×4×4 k-mesh, 567-point k-mesh for the density of states): 41 to 44 s each on 16 vCPUs (AMD EPYC).", "Of these, the runs added for the analysis of the shells (methods run: r²SCAN+rVV10) used 12 vCPU-minutes.", "Of these, the runs added for the analysis of the band edges (methods run: r²SCAN+rVV10) used 11 vCPU-minutes.", "A calculation may also rest on runs that weren't added for it."]}}